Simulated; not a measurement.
{"formula": "CuTaPS5", "space_group": "P-1", "property": "Bader charges", "method": {"name": "r²SCAN+rVV10, with Bader's analysis of the density", "program": "our DFT code", "known_error": "In our tests on over 100 crystals, our DFT code's and VASP's mean charges of an element differed by 0.01 e in the median, and by about 0.3 e at most, in perchlorates, where our DFT code's match a calculation with all the electrons."}, "notes": ["Sites are numbered by element in the order of the structure's list, and are given only where an element's atoms differ by 0.05 e or more.", "A Bader charge is not an oxidation state: in a salt it's usually smaller, and in an alloy it also counts how the atoms share the space.", "Our own script averages the atoms' charges, and gives any maximum of the density on a bond between two like atoms of a non-metal or metalloid to those atoms.", "The values leave out spin–orbit coupling.", "The remaining notes are on the crystal's structure and ground state.", "r²SCAN+rVV10 puts Cu's and Ag's filled d levels too high, so such a compound's gap is typically 0.6 to 1.1 eV too narrow, and can close."], "structure": {"cell": {"a": 6.925, "b": 6.934, "c": 14.774, "alpha": 77.99, "beta": 89.87, "gamma": 76.86}, "sites": [["Cu", "2i", 0.038, 0.3345, 0.3678], ["Cu", "2i", 0.4472, 0.7364, 0.8531], ["Ta", "2i", 0.2022, 0.5003, 0.4999], ["Ta", "2i", 0.2971, 0.5014, 0.9998], ["P", "2i", 0.0627, 0.223, 0.1515], ["P", "2i", 0.4648, 0.6536, 0.6417], ["S", "2i", 0.0081, 0.4656, 0.8864], ["S", "2i", 0.0671, 0.2069, 0.5253], ["S", "2i", 0.0918, 0.0884, 0.2839], ["S", "2i", 0.1541, 0.8619, 0.9219], ["S", "2i", 0.2547, 0.5475, 0.3305], ["S", "2i", 0.2753, 0.4517, 0.6696], ["S", "2i", 0.3183, 0.1413, 0.0767], ["S", "2i", 0.4146, 0.8847, 0.7035], ["S", "2i", 0.4419, 0.7535, 0.5009], ["S", "2i", 0.4752, 0.6095, 0.111]], "relaxed_in": "r²SCAN+rVV10", "starting_structure": "a guess, made by putting other elements into another crystal's structure, and relaxing or resizing it with learned potentials"}, "values": {"mean_charges_e": {"Cu": 0.5, "Ta": 1.81, "P": 1.59, "S": -0.78}, "charges_of_unlike_sites_e": {"P1": 1.55, "P2": 1.62, "S1": -0.81, "S2": -0.84, "S3": -0.78, "S4": -0.72, "S5": -0.72, "S6": -0.72, "S7": -0.72, "S8": -0.81, "S9": -0.82, "S10": -0.84}, "mean_basin_volumes_Å3": {"Cu": 12.8, "Ta": 12.6, "P": 10.1, "S": 26.4}}, "ground_state": {"method": "r²SCAN+rVV10", "program": "our DFT code", "energy_above_hull_meV_per_atom": 13, "magnetic_order": "none"}, "run_times": {"this_property": ["Our DFT code, r²SCAN+rVV10 single point with Bader charges (32 atoms, 60 k-points): 45 s on 16 vCPUs (AMD EPYC)."]}}